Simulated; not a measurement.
{"material": "P4₂/nmc HfO₂(001) on P-1 HfZrO₄(001) [baddeleyite (001)]", "family": "junctions of semiconductors and insulators", "design": {"substrate": "HfZrO4", "film": "HfO2 P4_2/nmc", "fit": 1}, "method": "One abrupt interface between two stoichiometric slabs in vacuum, at 0 K, with the film strained to the substrate. Indices are on the axes of each space group's standard setting. Each crystal was relaxed beforehand in r²SCAN+rVV10 in VASP. The learned potential PET-MAD ranked its faces and endings, and with D3 chose the arrangement, and but for magnetic metals and some other magnets set the film's thinning and inner displacements and each slab's far face, which DFT holds as they are. r²SCAN+rVV10 in our DFT code (PAW, 480 eV, dipole correction) relaxed up to 6 Å on each side of the interface, and the same atoms of each slab alone, for up to three pairs of endings. The values are those of the pair with the highest work of separation less the cost of its two cuts, which is the potential's less what the bare slabs gain in DFT. Band edges are those of the unstrained bulk crystals in HSE06, plus any spin–orbit shift from r²SCAN in VASP, lined up by the atoms' potentials in each slab's middle, and followed to the interface along any field there.", "check_against_measurements": {"summary": "The valence offsets were compared with published measurements on 103 pairs, whatever face was measured, and the conduction offsets on 40, many of them derived from measured gaps. They were 0.91 and 0.93 eV off (root mean square). Half of the valence offsets were within 0.38 eV, but 19 missed by over 1 eV, and the worst by 3.9 eV. Sorted afterwards, those with a face that is said to be made neutral by a partly filled plane, or with a warning of a field, did no better than predicting no change, and those with a gap of over 6 eV were about 1.2 eV off. The work and the dipole are unchecked. About a fifth of the library was added after this comparison: most of its magnets, ordered alloys and semimetals, every crystal of over 24 atoms, and those with Pr, Nd or a noble gas.", "properties": {"valence offset": {"bar": "missed, with a mean error in a change of 0.92 eV, against a bar of 0.35 and 1.76 for predicting no change", "least_change_taken_as_resolved": "0.95 eV"}, "conduction offset": {"bar": "missed, with a mean error in a change of 0.70 eV, against a bar of 0.35 and 1.42 for predicting no change", "least_change_taken_as_resolved": "0.95 eV"}}}, "warnings": ["HfZrO₄ is a small ordered cell, which stands for a crystal whose mixed atoms are usually disordered. Its gap and band edges may differ from a random one's by a few tenths of an eV.", "Nothing tests how far the two crystals would react in time, or whether this interface could be grown. Other faces, endings or oxygen contents can give very different values."], "caution": "Some of these results are doubtful; see the notes after them.", "substrate": {"formula": "HfZrO4", "space_group": "P-1", "lattice_lengths_A": [5.118, 5.194, 5.295], "face": "(001)", "cells_in_the_ending": 1, "outer_planes_before_relaxing": "O, HfO at 0.8 Å, ZrO at 1.5 Å, O₂ at 2.5 Å (the cut goes through a plane of O₂, and leaves it partly filled, with O)", "on_the_relaxed_bare_face": "each element's outermost atom lies at a depth of 0.0 Å for O, 0.9 Å for Hf and 1.1 Å for Zr", "hse06_gap_eV": 5.37, "r2scan_rvv10_gap_without_spin_orbit_coupling_eV": 4.29, "spin_orbit_coupling_included": true, "bare_ionisation_energy_eV": 8.36, "bare_electron_affinity_eV": 2.99}, "film": {"formula": "HfO2", "space_group": "P4_2/nmc", "lattice_lengths_A": [3.564, 3.564, 5.152], "face": "(001)", "cells_in_the_ending": 1, "outer_planes_before_relaxing": "O, Hf at 1.0 Å, O at 2.1 Å, O at 2.6 Å", "on_the_relaxed_bare_face": "each element's outermost atom lies at a depth of 0.0 Å for O and 0.9 Å for Hf", "note": "The lattice lengths are the unstrained crystal's, and the bare levels the strained film's.", "hse06_gap_eV": 6.3, "r2scan_rvv10_gap_without_spin_orbit_coupling_eV": 5.16, "spin_orbit_coupling_included": true, "bare_ionisation_energy_eV": 8.86, "bare_electron_affinity_eV": 2.55}, "fit": "2 cells of HfO₂(001) on 1 of HfZrO₄(001), with [1-10] along [100], in 26.6 Å² and 90 atoms; the film is strained by +3.0% and +1.5% in the plane and −0.8% along its normal", "values": {"valence_offset_eV": -0.46, "conduction_offset_eV": 0.48, "work_of_separation_J_per_m2": 3.66, "shortest_distance_across_A": 2.13, "interface_dipole_eV": 0.04, "alignment": "straddling (type I), with the lower conduction edge in HfZrO₄ and the higher valence edge in HfZrO₄"}, "standard_errors": {}, "definitions": {"valence_offset_eV": "The film's valence edge less the substrate's.", "conduction_offset_eV": "The film's conduction edge less the substrate's.", "work_of_separation_J_per_m2": "The energy to part the interface into two relaxed slabs, with the film still strained.", "shortest_distance_across_A": "The shortest distance between an atom of the substrate and one of the film.", "interface_dipole_eV": "How far joining raises the film's levels against the substrate's, from where a common vacuum level puts them."}, "search": ["the learned potential PET-MAD, with D3's dispersion, relaxed 32 placings of 2 pairs of endings, and has a work of separation of 3.58 J/m² for this one", "HfZrO₄ ends, before relaxing and in one cell of its face, in O, HfO at 0.8 Å, ZrO at 1.5 Å, O₂ at 2.5 Å (the cut goes through a plane of O₂, and leaves it partly filled, with O)", "HfO₂ ends, before relaxing and in one cell of its face, in O, Hf at 1.0 Å, O at 2.1 Å, O at 2.6 Å", "HfZrO₄'s indices are on its ordered cell's axes, and its (001) is the (001) face of its parent baddeleyite"], "other_endings": ["in the same DFT with HfZrO₄ ending in O, ZrO at 0.8 Å, HfO at 1.6 Å, O₂ at 2.5 Å (the cut goes through a plane of O₂, and leaves it partly filled, with O), which ranks 1.38 J/m² behind: valence offset −0.54 eV, conduction offset +0.40 eV, dipole +0.02 eV and work of separation 2.23 J/m², with a bare ionisation energy of 8.30 eV for HfZrO₄ and O–Zr nearest across (its joined cell's furthest atom, of O, moved 1.14 Å)"], "bonding": "shortest distance across 2.13 Å (O–Hf, the film's atom first); contacts within 1.17 times their covalent radii and 0.7 Å of both atoms' shortest: O–Hf 7.5 per nm² at 2.13–2.26 Å, Hf–O 11.3 per nm² at 2.14–2.28 Å, O–Zr 3.8 per nm² at 2.29 Å", "structure": {"cell_A": [[5.118, 0.0, 0.0], [0.012, 5.194, 0.0], [0.0, 0.0, 51.84]], "symbols": "O O Hf Zr O O O O Zr Hf O O O O Hf Zr O O O O Zr Hf O O O O Hf Zr O O O O Zr Hf O O O O Hf Zr O O O O Zr Hf O O O Hf O O Hf O O Hf O O Hf O O Hf O O Hf O O Hf O O Hf O O Hf O O Hf O O Hf O O Hf O O Hf O O Hf O", "substrate_atoms": 48, "positions_from_the_learned_potential_A": [[3.24, 4.13, 6.66], [0.47, 1.61, 6.98], [2.01, 2.87, 7.59], [4.38, 0.22, 7.79], [0.77, 4.18, 8.33], [2.8, 1.34, 8.72], [3.16, 3.84, 9.25], [5.11, 0.97, 9.76], [1.68, 5.0, 10.16], [3.93, 2.41, 10.54], [0.48, 3.55, 10.9], [2.36, 1.33, 11.49], [2.82, 3.97, 11.81], [4.67, 1.77, 12.48], [1.28, 2.84, 12.76], [3.49, 0.25, 13.18], [0.11, 4.36, 13.46], [1.91, 1.38, 14.17], [2.42, 3.87, 14.39], [4.22, 0.89, 15.1], [0.84, 5.0, 15.37], [3.05, 2.41, 15.8], [4.78, 3.48, 16.08], [1.48, 1.3, 16.78], [1.98, 3.94, 17.0], [3.81, 1.76, 17.7], [0.41, 2.83, 17.98], [2.62, 0.24, 18.41], [4.36, 4.34, 18.68], [1.04, 1.37, 19.4], [1.56, 3.86, 19.61], [3.35, 0.88, 20.32], [5.09, 4.99, 20.6], [2.19, 2.4, 21.03], [3.91, 3.47, 21.3], [0.63, 1.28, 22.01], [1.11, 3.93, 22.24], [2.96, 1.72, 22.9], [4.67, 2.82, 23.21], [1.76, 0.24, 23.64], [3.47, 4.29, 23.95], [0.2, 1.36, 24.62], [0.68, 3.87, 24.88], [2.54, 0.95, 25.49], [4.22, 4.98, 25.86], [1.32, 2.38, 26.27], [2.99, 3.55, 26.64], [4.9, 1.26, 27.24], [1.62, 3.96, 45.18], [2.89, 2.66, 44.27], [4.18, 3.96, 43.38], [1.62, 3.97, 42.59], [2.87, 0.09, 41.66], [4.18, 4.01, 40.69], [1.63, 4.01, 40.05], [2.89, 2.7, 39.07], [4.17, 3.99, 38.05], [1.62, 3.99, 37.52], [2.88, 0.1, 36.51], [4.18, 4.0, 35.5], [1.62, 4.0, 34.97], [2.89, 2.7, 33.95], [4.46, 3.77, 32.87], [2.0, 3.76, 32.18], [3.32, 4.95, 31.17], [4.9, 3.91, 30.2], [2.51, 4.14, 29.36], [3.77, 2.8, 28.49], [0.23, 3.9, 27.54], [4.17, 1.37, 45.18], [0.33, 0.07, 44.27], [1.62, 1.36, 43.38], [4.17, 1.37, 42.59], [0.31, 2.68, 41.66], [1.62, 1.41, 40.69], [4.18, 1.42, 40.05], [0.32, 0.1, 39.07], [1.61, 1.4, 38.05], [4.17, 1.4, 37.52], [0.33, 2.7, 36.51], [1.61, 1.4, 35.5], [4.17, 1.4, 34.97], [0.32, 0.1, 33.95], [1.56, 1.42, 33.08], [4.23, 1.15, 32.39], [0.51, 2.38, 31.49], [1.81, 1.06, 30.61], [4.51, 1.35, 29.82], [0.91, 0.23, 28.89], [2.16, 1.59, 28.05]], "relaxed_positions_A": [[3.24, 4.13, 6.66], [0.47, 1.61, 6.98], [2.01, 2.87, 7.59], [4.38, 0.22, 7.79], [0.77, 4.18, 8.33], [2.8, 1.34, 8.72], [3.16, 3.84, 9.25], [5.11, 0.97, 9.76], [1.68, 5.0, 10.16], [3.93, 2.41, 10.54], [0.48, 3.55, 10.9], [2.36, 1.33, 11.49], [2.82, 3.97, 11.81], [4.67, 1.77, 12.48], [1.28, 2.84, 12.76], [3.49, 0.25, 13.18], [0.11, 4.36, 13.46], [1.91, 1.38, 14.17], [2.42, 3.87, 14.39], [4.22, 0.89, 15.1], [0.84, 5.0, 15.37], [3.05, 2.41, 15.8], [4.78, 3.48, 16.08], [1.48, 1.3, 16.78], [1.98, 3.94, 17.0], [3.81, 1.76, 17.7], [0.41, 2.83, 17.98], [2.62, 0.24, 18.41], [4.36, 4.34, 18.68], [1.04, 1.37, 19.4], [1.56, 3.86, 19.61], [3.35, 0.88, 20.32], [5.09, 4.99, 20.6], [2.19, 2.4, 21.03], [3.91, 3.47, 21.3], [0.62, 1.28, 22.01], [1.11, 3.93, 22.24], [2.96, 1.73, 22.91], [4.66, 2.82, 23.21], [1.76, 0.24, 23.64], [3.48, 4.3, 23.95], [0.19, 1.36, 24.62], [0.68, 3.87, 24.88], [2.54, 0.94, 25.49], [4.22, 4.98, 25.85], [1.33, 2.38, 26.27], [3.0, 3.54, 26.63], [4.9, 1.26, 27.24], [1.61, 3.97, 45.16], [2.89, 2.67, 44.26], [4.17, 3.97, 43.37], [1.61, 3.98, 42.58], [2.86, 0.1, 41.65], [4.18, 4.02, 40.68], [1.62, 4.03, 40.04], [2.88, 2.71, 39.05], [4.17, 4.01, 38.04], [1.61, 4.0, 37.51], [2.87, 0.11, 36.5], [4.17, 4.01, 35.49], [1.61, 4.01, 34.95], [2.88, 2.71, 33.94], [4.46, 3.77, 32.86], [2.0, 3.76, 32.18], [3.31, 4.96, 31.16], [4.9, 3.92, 30.19], [2.51, 4.15, 29.35], [3.78, 2.81, 28.48], [0.23, 3.9, 27.53], [4.16, 1.38, 45.16], [0.32, 0.08, 44.26], [1.61, 1.37, 43.37], [4.16, 1.38, 42.58], [0.31, 2.69, 41.65], [1.61, 1.42, 40.68], [4.18, 1.43, 40.04], [0.31, 0.11, 39.05], [1.6, 1.41, 38.04], [4.16, 1.41, 37.51], [0.32, 2.71, 36.5], [1.6, 1.41, 35.49], [4.16, 1.41, 34.95], [0.31, 0.11, 33.94], [1.56, 1.42, 33.07], [4.23, 1.15, 32.39], [0.51, 2.39, 31.48], [1.8, 1.07, 30.6], [4.51, 1.36, 29.82], [0.9, 0.23, 28.88], [2.16, 1.6, 28.06]], "largest_force_eV_per_A": 0.054}, "notes_on_the_results": {"warnings": ["HfZrO₄'s bare levels, and so the dipole, are those of its partly filled plane, and may be far from a real surface's. So may the line-up, where the crystals hardly bond.", "The joined cell has rearranged, moving an atom of O in HfO₂ by 1.2 Å, and another search could end elsewhere."]}, "run_times": ["structure search with the learned potential PET-MAD and D3 (90 atoms): 455 s on 16 vCPUs (AMD EPYC).", "r²SCAN+rVV10 potentials and edges of a bulk crystal in our DFT code, 2 runs (6 to 12 atoms): 4 to 6 s each on 16 vCPUs (AMD EPYC).", "HSE06 band edges of a bulk crystal in our DFT code, 2 runs (6 to 12 atoms): 7 to 9 s each on 16 vCPUs (AMD EPYC).", "r²SCAN+rVV10 relaxation of a slab in our DFT code, 5 runs (42 to 90 atoms): 43 to 283 s each on 16 vCPUs (AMD EPYC, Intel Xeon).", "r²SCAN+rVV10 single point of a slab in our DFT code, 5 runs (42 to 90 atoms): 19 to 99 s each on 16 vCPUs (AMD EPYC)."]}